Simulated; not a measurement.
{"property": "nucleation of a metal on a surface: a small cluster, flat against heaped", "metal": "Nb", "atoms": 6, "substrate": "bare tetragonal W₂N(001), of the β-Mo₂N type", "series": ["Nb clusters on bare tetragonal W₂N(001), of the β-Mo₂N type, by the number of atoms", "Clusters of 6 atoms on bare tetragonal W₂N(001), of the β-Mo₂N type, by the metal", "Clusters of 6 Nb atoms, by the substrate"], "slab": "The slab was cut from the bulk crystal, with 4 atomic layers. The lowest 2 are held at the bulk's places. Its cell has 96 atoms. This ordered crystal is a model of the cubic phase, whose N atoms are disordered. So a structure in which the slab's atoms have moved far can count some of that gain as binding.", "method": "Plane-wave PAW DFT, with a dipole correction, a 3×3 k-mesh and 0.15 eV of Gaussian smearing, from which the energies are extrapolated to none. PBEsol (cutoff 510 eV) chose the structures. r²SCAN+rVV10 (510 eV) and RPBE (510 eV) relaxed those again wherever they give a value, with no wider search. All are on r²SCAN+rVV10's lattice. In the DFT code each final energy had a search for lower electronic states with collinear spins, which doesn't try every magnetic order. There is no spin–orbit, zero-point or thermal term, and no vibrations were calculated. The free atom is in each method's lowest state, which needn't be the real atom's.", "search": "The learned potentials PET-MAD-S v1.6.0 and PET-OMat-S v1.0.0 (with D3) and a third one relaxed 490 random, grown and altered starts, and any that split or came within 4.3 Å of its periodic image was dropped. PBEsol at 450 eV on a 2×2 k-mesh shifted off Γ began to relax 25 of their low structures, and went on with 9, of which 4 had the full settings. A potential also chose some of the relaxations' steps, but every structure here ends on DFT's own forces (at most 0.06 eV/Å, or 0.08 in the other relaxed methods). In r²SCAN+rVV10 the lone adatom is a lower one, at another site or spin than the one that is printed, from a separate search for its diffusion in the same cell. The clusters had no such search, so that is left out of the agreement on the binding's sign.", "definitions": "A cluster is heaped if an atom sits on top of others, or stands over 1.2 Å above one and clearly further from the slab, so an upright one counts. Any other is called flat, and can be tilted, puckered or even three-dimensional. Either may be a saddle. One under which a bond of the slab has parted counts apart, as reacted. Reactions, alloying and defects weren't searched for. But for their difference, the energies are of the lower of flat and heaped, and a positive binding is a gain.", "known_errors": "This method missed our own marks against measurements. In r²SCAN+rVV10, dimers' binding on metals had a median error of 47% (0.09 eV; always guessing the measured median gives 34%), too strong in 6 of 14, with the right sign in 10 of 11 changes over 0.1 eV. Lone atoms' binding, nearly all on metals, had a median error of 26% (0.53 eV; always guessing the measured median gives 15%), too strong in 21 of 26, with the right sign in 48 of 62 changes over 0.1 eV. Whether the flat cluster of six is the lower gave the observed wetting in 50 of 59 pairs, and wrongly said 'wets' in 9 and 'does not wet' in 0, while guessing that metals alone are wetted gets 50. No nitride, silica or passivated face was among these. A search of twice the effort from another seed, on 25 random pairs of this sort, ended over 0.1 eV lower for 8 of 129 structures and as much higher for 1 (by at most 1.2 eV, or 11% of that one's binding against free atoms). It found 6 forms that the first hadn't, and missed 3. With a denser mesh (and a metal one layer thicker) or a wider sheet, the binding per atom of 12 clusters of four against free atoms moved by at most 0.09 eV (2%). Heaped less flat moved by at most 0.11 eV (10% of its mean size), but for one case whose new search missed the lowest heap, by 2.0 eV.", "doubts": ["Some of these results are doubtful; see the notes after them."], "energies_eV": {"heaped less flat, for the whole cluster (positive if flat is lower)": {"PBEsol": 0.52, "r²SCAN+rVV10": 0.58, "RPBE": 0.44}, "binding per atom, against lone adatoms": {"PBEsol": 0.75, "r²SCAN+rVV10": 0.71, "RPBE": 0.74}, "binding of the last atom, against a lone adatom": {"PBEsol": 0.9, "r²SCAN+rVV10": 0.87, "RPBE": 0.95}, "energy per atom over the bulk metal": {"PBEsol": 0.54, "r²SCAN+rVV10": 0.42, "RPBE": 0.6}, "binding per atom, against free atoms": {"PBEsol": 7.16, "r²SCAN+rVV10": 6.34, "RPBE": 5.78}, "binding against two clusters, of 4 and 2 atoms": {"PBEsol": 1.21, "r²SCAN+rVV10": 1.23, "RPBE": 1.05}, "binding against two clusters, of 3 and 3 atoms": {"PBEsol": 1.7, "r²SCAN+rVV10": 1.62, "RPBE": 1.88}}, "agreement_on_the_sign": {"heaped less flat, for the whole cluster (positive if flat is lower)": "all 3 methods agree", "binding per atom, against lone adatoms": "all 2 methods agree"}, "reacted_over_the_lowest_intact_in_PBEsol_eV": -0.65, "structures_in_PBEsol": {"surface_cell_ang": [[12.1, 0.0], [0.0, 12.1]], "flat": {"shape": "planar", "raised_atoms": 0, "distances_between_neighbours_ang": [2.58, 2.71, 2.77, 2.78, 2.93, 2.94, 2.94, 3.42], "each_atom's_nearest_in_the_slab_ang": ["W 2.55, W 2.72, W 2.81, W 2.86", "N 2.05", "W 2.69, W 2.69, W 2.82, W 3.02", "W 2.56, W 2.79, W 2.84", "N 2.03", "N 2.02"], "heights_over_the_clean_slab's_highest_atom_but_H_ang": [1.47, 1.68, 1.58, 1.65, 1.67, 1.66], "largest_move_of_a_slab_atom_but_H_ang": 0.38, "bader_charge_e": 2.13, "atoms'_Hirshfeld_moments_muB": [0.0, 0.0, 0.0, 0.0, 0.0, 0.0], "moment_of_the_cell_muB": 0.0, "work_function_eV": 3.62, "binding_within_the_cluster_lifted_off_and_frozen_eV": 17.53, "binding_of_that_frozen_cluster_to_the_slab_eV": 25.44, "distance_to_its_periodic_image_ang": 6.3, "atoms_from_its_middle_ang": ["Nb -1.37 2.87 -0.15", "Nb -1.56 0.10 0.06", "Nb 1.14 -0.11 -0.04", "Nb -1.16 -2.63 0.03", "Nb 1.56 2.80 0.05", "Nb 1.39 -3.03 0.04"], "nearest_slab_atoms_ang": ["N 1.50 -3.02 -1.98", "N 1.48 3.11 -1.96", "N -1.66 -0.01 -1.98", "W -0.05 1.49 -1.84", "W -0.07 -1.51 -1.99", "W 2.95 1.53 -1.81", "W -0.09 4.51 -1.90", "W -0.17 -4.53 -1.77", "W -3.13 1.55 -1.90", "W 2.96 -1.34 -1.81", "W -3.12 -1.68 -1.79", "W -3.05 4.45 -1.84", "W 2.97 -4.54 -1.94", "W 3.04 4.66 -1.82", "W -3.06 -4.52 -1.89"]}, "heaped": {"shape": "three-dimensional", "raised_atoms": 1, "distances_between_neighbours_ang": [2.45, 2.53, 2.55, 2.57, 2.91, 3.08, 3.1, 3.12, 3.16], "each_atom's_nearest_in_the_slab_ang": ["W 2.67, W 2.73, W 2.73, W 2.80", "N 2.05", "W 2.73, W 2.76, W 2.76, W 2.84", "N 2.05", "W 3.02", "W 2.58, W 2.70, W 2.71, W 2.72"], "heights_over_the_clean_slab's_highest_atom_but_H_ang": [1.49, 1.65, 1.59, 1.66, 2.84, 1.41], "largest_move_of_a_slab_atom_but_H_ang": 0.39, "bader_charge_e": 1.94, "atoms'_Hirshfeld_moments_muB": [0.0, 0.0, 0.0, 0.0, 0.0, 0.0], "moment_of_the_cell_muB": 0.0, "work_function_eV": 3.67, "binding_within_the_cluster_lifted_off_and_frozen_eV": 18.9, "binding_of_that_frozen_cluster_to_the_slab_eV": 23.55, "distance_to_its_periodic_image_ang": 6.1, "atoms_from_its_middle_ang": ["Nb -1.73 -0.81 -0.28", "Nb -1.83 2.34 -0.13", "Nb 1.24 2.26 -0.18", "Nb 1.38 -0.83 -0.11", "Nb -0.25 0.76 1.06", "Nb 1.20 -3.72 -0.36"], "nearest_slab_atoms_ang": ["N -1.79 2.22 -2.17", "N 1.31 -0.74 -2.15", "W -0.34 -2.38 -1.93", "W 2.77 -2.31 -2.06", "W 2.76 -5.21 -2.00", "W -0.23 -5.31 -2.05", "W -0.24 0.75 -1.95", "W -3.34 0.63 -1.96", "W -0.20 3.78 -1.95", "W 2.82 0.86 -1.95", "W -3.30 -2.31 -2.05", "W -3.28 3.76 -2.11", "W 2.76 3.76 -2.06"]}, "reacted": {"shape": "planar", "distances_between_neighbours_ang": [2.6, 2.7, 2.71, 2.74, 2.89, 2.89, 2.98, 3.38], "each_atom's_nearest_in_the_slab_ang": ["W 2.79, W 2.85, W 2.88", "N 2.09", "N 1.98", "N 1.99", "N 1.97", "N 2.02"], "heights_over_the_clean_slab's_highest_atom_but_H_ang": [1.71, 1.74, 1.33, 1.8, 1.68, 1.67], "slab_bonds_parted": {"N–W": 6}, "largest_move_of_a_slab_atom_but_H_ang": 2.57, "bader_charge_e": 2.99, "atoms'_Hirshfeld_moments_muB": [0.0, 0.0, 0.0, 0.0, 0.0, 0.0], "moment_of_the_cell_muB": 0.0, "work_function_eV": 3.85, "distance_to_its_periodic_image_ang": 6.7, "atoms_from_its_middle_ang": ["Nb -0.36 -0.21 0.06", "Nb -0.55 -2.80 0.08", "Nb 2.57 -0.59 -0.32", "Nb -2.90 -1.11 0.14", "Nb 1.99 2.23 0.02", "Nb -0.74 2.48 0.02"], "nearest_slab_atoms_ang": ["N 3.57 1.06 0.13", "N -4.24 -0.01 -0.83", "N -0.72 2.62 -2.00", "N -0.66 -3.54 -1.87", "W -2.11 -2.00 -2.09", "W 0.86 1.15 -2.05", "W 0.89 -1.92 -1.88", "W 3.98 -1.98 -2.06", "W -2.20 0.94 -1.78", "W 4.02 1.30 -1.81", "W 1.04 4.20 -1.84", "W -2.15 4.13 -1.99", "W -5.03 -1.75 -1.85", "W 0.88 -4.94 -2.00", "W 3.89 4.13 -1.95"]}}, "lone_adatom": {"binding_against_the_free_atom_eV": {"PBEsol": 6.41, "r²SCAN+rVV10": 5.63, "RPBE": 5.04}, "in_PBEsol": {"each_atom's_nearest_in_the_slab_ang": ["W 2.60, W 2.60, W 2.66, W 2.66"], "heights_over_the_clean_slab's_highest_atom_but_H_ang": [1.32], "largest_move_of_a_slab_atom_but_H_ang": 0.11, "bader_charge_e": 0.34, "atoms'_Hirshfeld_moments_muB": [0.0], "moment_of_the_cell_muB": 0.0, "work_function_eV": 3.71}}, "free_atom's_unpaired_electrons": {"PBEsol": 5.0, "r²SCAN+rVV10": 5.0, "RPBE": 5.0}, "bulk_metal_cohesive_energy_eV": {"PBEsol": 7.7, "r²SCAN+rVV10": 6.76, "RPBE": 6.39}, "clean_slab_in_PBEsol": {"work_function_eV": 4.0}, "other_runs": "Those of the lone adatom, the clean slab and the other references are in this pair's record of two atoms, and each smaller cluster's in its own.", "notes_on_the_results": {"doubts": ["With 6 Nb a learned potential gave a lower structure that came too near its periodic image, such as an endless chain, so a larger cell may hold a lower and longer shape.", "With 1, 2, 3, 4, 5 and 6 Nb a reacted structure lies lower in PBEsol, so the intact ones that the energies use are only metastable.", "The program questioned the state or energy of the heaped cluster of 5 in r²SCAN+rVV10 (unconfirmed_state) and the free atom in PBEsol (fractionally_occupied_shell).", "The clean slab is magnetic in r²SCAN+rVV10, which may be an artefact, and the energies there include whatever of that magnetism the metal quenches."]}, "run_times": ["relaxations with a learned potential, and not DFT, 5 runs (102 atoms): 1 to 29 s each on one shared H100.", "search for a cluster's structures on the learned potential PET-MAD-S v1.6.0 (102 atoms): 737 s on 8 vCPUs (AMD EPYC).", "search for a cluster's structures on the learned potential PET-OMat-S v1.0.0 (102 atoms): 517 s on 8 vCPUs (AMD EPYC).", "PBEsol points of a first look at a cluster, in the DFT code, 8 runs (102 atoms): 11 to 13 s each on one H100.", "PBEsol points of a first look at a cluster (first steps chosen on PET-MAD-S v1.6.0, corrected to them), in the DFT code, 8 runs (102 atoms): 19 to 38 s each on one H100.", "PBEsol points of a first look at a cluster (first steps chosen on PET-OMat-S v1.0.0, corrected to them), in the DFT code, 9 runs (102 atoms): 18 to 24 s each on one H100.", "PBEsol points that relax a cluster (first steps chosen on PET-OMat-S v1.0.0, corrected to them), in the DFT code, 4 runs (102 atoms): 15 to 24 s each on one H100.", "PBEsol points that relax a cluster (first steps chosen on PET-MAD-S v1.6.0, corrected to them), in the DFT code, 2 runs (102 atoms): 24 to 26 s each on one H100.", "PBEsol points that relax a cluster, in the DFT code, 3 runs (102 atoms): 13 to 16 s each on one H100.", "PBEsol points that relax a cluster, with the search for lower states (first steps chosen on PET-MAD-S v1.6.0, corrected to them), in the DFT code (102 atoms): 48 s on one H100.", "PBEsol points that relax a cluster, with the search for lower states (first steps chosen on PET-OMat-S v1.0.0, corrected to them), in the DFT code, 3 runs (102 atoms): 49 to 55 s each on one H100.", "r²SCAN+rVV10 points that relax a cluster, with the search for lower states (first steps chosen on PET-MAD-S v1.6.0, corrected to them), in the DFT code (102 atoms): 122 s on one H100.", "RPBE points that relax a cluster, with the search for lower states (first steps chosen on PET-MAD-S v1.6.0, corrected to them), in the DFT code (102 atoms): 84 s on one H100.", "PBEsol single points of a cluster lifted off its slab, with the search for lower states, in the DFT code, 2 runs (6 atoms): 13 to 15 s each on one H100.", "r²SCAN+rVV10 points that relax a cluster, with the search for lower states (first steps chosen on PET-OMat-S v1.0.0, corrected to them), in the DFT code (102 atoms): 122 s on one H100.", "RPBE points that relax a cluster, with the search for lower states (first steps chosen on PET-OMat-S v1.0.0, corrected to them), in the DFT code (102 atoms): 79 s on one H100."]}